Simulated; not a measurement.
{"property": "nucleation of a metal on a surface: a small cluster, flat against heaped", "metal": "Sb", "atoms": 4, "substrate": "monolayer WS₂", "series": ["Sb clusters on monolayer WS₂, by the number of atoms", "Clusters of 4 atoms on monolayer WS₂, by the metal", "Clusters of 4 Sb atoms, by the substrate"], "slab": "It's one free-standing layer. Its cell has 48 atoms.", "method": "Plane-wave PAW DFT, with a dipole correction, a 2×2 k-mesh and 0.03 eV of Gaussian smearing, from which the energies are extrapolated to none. r²SCAN+rVV10 (cutoff 450 eV) chose the structures. PBEsol (420 eV) and rev-vdW-DF2 (420 eV) relaxed those again wherever they give a value, with no wider search. Each of these has its own lattice constant. HSE06+D3(BJ) (420 eV) gives single points on r²SCAN+rVV10's structures. In the DFT code each final energy had a search for lower electronic states with collinear spins, which doesn't try every magnetic order. There is no spin–orbit, zero-point or thermal term, and no vibrations were calculated. The free atom is in each method's lowest state, which needn't be the real atom's.", "search": "The learned potentials PET-MAD-S v1.6.0 and PET-OMat-S v1.0.0 (with D3) and a third one relaxed 450 random, grown and altered starts, and any that split or came within 4.3 Å of its periodic image was dropped. r²SCAN+rVV10 at 450 eV on a 1×1 k-mesh shifted off Γ began to relax 15 of their low structures, and went on with 8, of which 3 had the full settings. A potential also chose some of the relaxations' steps, but every structure here ends on DFT's own forces (at most 0.06 eV/Å, or 0.08 in the other relaxed methods).", "definitions": "A cluster is heaped if an atom sits on top of others, or stands over 1.2 Å above one and clearly further from the slab, so an upright one counts. Any other is called flat, and can be tilted, puckered or even three-dimensional. Either may be a saddle. One under which a bond of the slab has parted counts apart, as reacted. Reactions, alloying and defects weren't searched for. But for their difference, the energies are of the lower of flat and heaped, and a positive binding is a gain.", "known_errors": "This method missed our own marks against measurements. In r²SCAN+rVV10, dimers' binding on metals had a median error of 47% (0.09 eV; always guessing the measured median gives 34%), too strong in 6 of 14, with the right sign in 10 of 11 changes over 0.1 eV. Lone atoms' binding, nearly all on metals, had a median error of 26% (0.53 eV; always guessing the measured median gives 15%), too strong in 21 of 26, with the right sign in 48 of 62 changes over 0.1 eV. Whether the flat cluster of six is the lower gave the observed wetting in 50 of 59 pairs, and wrongly said 'wets' in 9 and 'does not wet' in 0, while guessing that metals alone are wetted gets 50. No nitride, silica or passivated face was among these. A search of twice the effort from another seed, on 25 random pairs of this sort, ended over 0.1 eV lower for 8 of 129 structures and as much higher for 1 (by at most 1.2 eV, or 11% of that one's binding against free atoms). It found 6 forms that the first hadn't, and missed 3. With a denser mesh (and a metal one layer thicker) or a wider sheet, the binding per atom of 12 clusters of four against free atoms moved by at most 0.09 eV (2%). Heaped less flat moved by at most 0.11 eV (10% of its mean size), but for one case whose new search missed the lowest heap, by 2.0 eV.", "note": "Its flat form's atoms differ in height by 1.0 Å, so that form isn't a level layer.", "energies_eV": {"heaped less flat, for the whole cluster (positive if flat is lower)": {"r²SCAN+rVV10": -1.67, "PBEsol": -1.93, "rev-vdW-DF2": -1.72, "HSE06+D3(BJ)": -1.62}, "binding per atom, against lone adatoms": {"r²SCAN+rVV10": 2.17, "PBEsol": 2.48, "rev-vdW-DF2": 2.28, "HSE06+D3(BJ)": 2.12}, "binding of the last atom, against a lone adatom": {"r²SCAN+rVV10": 3.62, "PBEsol": 4.06, "rev-vdW-DF2": 3.67}, "binding per atom, against free atoms": {"r²SCAN+rVV10": 2.41, "PBEsol": 2.68, "rev-vdW-DF2": 2.57, "HSE06+D3(BJ)": 2.57}, "binding against two clusters, of 2 and 2 atoms": {"r²SCAN+rVV10": 3.32, "PBEsol": 3.45, "rev-vdW-DF2": 2.93, "HSE06+D3(BJ)": 3.29}}, "agreement_on_the_sign": {"heaped less flat, for the whole cluster (positive if flat is lower)": "all 4 methods agree", "binding per atom, against lone adatoms": "all 4 methods agree"}, "structures_in_r²SCAN+rVV10": {"surface_cell_ang": [[12.68, 0.0], [6.34, 10.98]], "flat": {"shape": "planar", "raised_atoms": 0, "distances_between_neighbours_ang": [2.77, 2.77, 2.77, 2.77], "each_atom's_nearest_in_the_slab_ang": ["S 3.96", "S 3.59", "S 4.48", "S 3.59"], "heights_over_the_clean_slab's_highest_atom_but_H_ang": [3.62, 3.28, 4.26, 3.32], "largest_move_of_a_slab_atom_but_H_ang": 0.01, "bader_charge_e": 0.13, "atoms'_Hirshfeld_moments_muB": [0.6, -0.6, 0.6, -0.6], "moment_of_the_cell_muB": 0.0, "highest_filled_and_lowest_empty_level_on_the_mesh_from_the_vacuum_eV": [-5.14, -3.96], "binding_within_the_cluster_lifted_off_and_frozen_eV": 7.32, "binding_of_that_frozen_cluster_to_the_slab_eV": 0.64, "distance_to_its_periodic_image_ang": 9.0, "atoms_from_its_middle_ang": ["Sb -1.84 -0.59 0.00", "Sb -0.53 1.82 -0.34", "Sb 1.73 0.57 0.64", "Sb 0.64 -1.80 -0.30"], "nearest_slab_atoms_ang": ["S 0.36 0.68 -3.62", "S 1.94 -2.06 -3.63", "S -1.23 3.44 -3.63", "S -1.23 -2.06 -3.63", "S -2.82 0.69 -3.62"]}, "heaped": {"shape": "three-dimensional", "raised_atoms": 1, "distances_between_neighbours_ang": [2.82, 2.82, 2.82, 2.83, 2.83, 2.83], "each_atom's_nearest_in_the_slab_ang": ["S 3.81", "S 3.82", "S 5.76", "S 3.81"], "heights_over_the_clean_slab's_highest_atom_but_H_ang": [3.44, 3.45, 5.76, 3.44], "largest_move_of_a_slab_atom_but_H_ang": 0.01, "bader_charge_e": 0.1, "atoms'_Hirshfeld_moments_muB": [0.0, 0.0, 0.0, 0.0], "moment_of_the_cell_muB": 0.0, "highest_filled_and_lowest_empty_level_on_the_mesh_from_the_vacuum_eV": [-5.71, -3.6], "binding_within_the_cluster_lifted_off_and_frozen_eV": 9.06, "binding_of_that_frozen_cluster_to_the_slab_eV": 0.57, "distance_to_its_periodic_image_ang": 9.9, "atoms_from_its_middle_ang": ["Sb 1.41 0.82 -0.58", "Sb 0.00 -1.63 -0.57", "Sb 0.00 0.01 1.74", "Sb -1.41 0.81 -0.58"], "nearest_slab_atoms_ang": ["S 0.00 0.00 -4.03", "S 1.58 2.74 -4.02", "S -3.17 -0.01 -4.02", "S -1.58 2.74 -4.02", "S 3.17 -0.01 -4.02", "S 1.59 -2.75 -4.02", "S -1.59 -2.75 -4.02"]}}, "states_in_HSE06+D3(BJ)": {"flat": {"moment_of_the_cell_muB": 0.0, "highest_filled_and_lowest_empty_level_on_the_mesh_from_the_vacuum_eV": [-5.31, -3.78]}, "heaped": {"moment_of_the_cell_muB": 0.0, "highest_filled_and_lowest_empty_level_on_the_mesh_from_the_vacuum_eV": [-5.91, -3.42]}, "clean slab": {"band_edges_from_the_vacuum_on_a_3x3_mesh_through_Gamma_eV": [-6.12, -3.79]}, "D3's_part_of_heaped_less_flat_which_can_jump_with_coordination_eV": 0.21}, "lone_adatom": {"binding_against_the_free_atom_eV": {"r²SCAN+rVV10": 0.23, "PBEsol": 0.2, "rev-vdW-DF2": 0.29, "HSE06+D3(BJ)": 0.45}, "in_r²SCAN+rVV10": {"each_atom's_nearest_in_the_slab_ang": ["S 3.62"], "heights_over_the_clean_slab's_highest_atom_but_H_ang": [3.13], "largest_move_of_a_slab_atom_but_H_ang": 0.01, "bader_charge_e": 0.07, "atoms'_Hirshfeld_moments_muB": [2.7], "moment_of_the_cell_muB": 3.0, "highest_filled_and_lowest_empty_level_on_the_mesh_from_the_vacuum_eV": [-5.51, -3.76]}}, "free_atom's_unpaired_electrons": {"r²SCAN+rVV10": 3.0, "PBEsol": 3.0, "rev-vdW-DF2": 3.0, "HSE06+D3(BJ)": 3.0}, "clean_slab_in_r²SCAN+rVV10": {"band_edges_from_the_vacuum_on_a_3x3_mesh_through_Gamma_eV": [-5.95, -3.98]}, "other_runs": "Those of the lone adatom, the clean slab and the other references are in this pair's record of two atoms, and each smaller cluster's in its own.", "run_times": ["relaxations with a learned potential, and not DFT, 5 runs (52 atoms): 1 to 17 s each on one shared H100.", "search for a cluster's structures on the learned potential PET-MAD-S v1.6.0 (52 atoms): 263 s on 8 vCPUs (AMD EPYC).", "search for a cluster's structures on the learned potential PET-OMat-S v1.0.0 (52 atoms): 222 s on 8 vCPUs (Intel Xeon).", "r²SCAN+rVV10 points of a first look at a cluster, in the DFT code, 8 runs (52 atoms): 57 to 113 s each on 8 vCPUs (AMD EPYC, AMD EPYC 9755).", "r²SCAN+rVV10 points of a first look at a cluster (first steps chosen on PET-MAD-S v1.6.0, corrected to them), in the DFT code, 4 runs (52 atoms): 100 to 351 s each on 8 vCPUs (AMD EPYC, Intel Xeon).", "r²SCAN+rVV10 points of a first look at a cluster (first steps chosen on PET-OMat-S v1.0.0, corrected to them), in the DFT code, 3 runs (52 atoms): 73 to 260 s each on 8 vCPUs (AMD EPYC 9755, Intel Xeon).", "r²SCAN+rVV10 points that relax a cluster, in the DFT code (52 atoms): 80 s on 8 vCPUs (AMD EPYC).", "r²SCAN+rVV10 points that relax a cluster (first steps chosen on PET-MAD-S v1.6.0, corrected to them), in the DFT code (52 atoms): 304 s on 8 vCPUs (AMD EPYC).", "r²SCAN+rVV10 points that relax a cluster (first steps chosen on PET-OMat-S v1.0.0, corrected to them), in the DFT code (52 atoms): 20 s on 8 vCPUs (AMD EPYC).", "r²SCAN+rVV10 points that relax a cluster, with the search for lower states, in the DFT code, 3 runs (52 atoms): 236 to 378 s each on 16 vCPUs (AMD EPYC, Intel Xeon, Intel Xeon 6975P-C).", "PBEsol points that relax a cluster, with the search for lower states, in the DFT code, 2 runs (52 atoms): 61 to 197 s each on 16 vCPUs (AMD EPYC, Intel Xeon 6975P-C).", "rev-vdW-DF2 points that relax a cluster, with the search for lower states, in the DFT code, 2 runs (52 atoms): 84 to 200 s each on 16 vCPUs (AMD EPYC).", "HSE06+D3(BJ) single point of a cluster on its slab, with the search for lower states, in the DFT code, 2 runs (52 atoms): 812 to 1,077 s each on 32 vCPUs (AMD EPYC 9755).", "r²SCAN+rVV10 single points of a cluster lifted off its slab, with the search for lower states, in the DFT code, 2 runs (4 atoms): 85 to 90 s each on 8 vCPUs (AMD EPYC, Intel Xeon)."]}